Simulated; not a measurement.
{"formula": "Ba6Nb2O11", "space_group": "P1", "property": "Bader charges", "method": {"name": "r²SCAN, with Bader's analysis of the density", "program": "our DFT code", "known_error": "In our tests on over 100 crystals, our DFT code's and VASP's mean charges of an element differed by 0.01 e in the median, and by about 0.3 e at most, in perchlorates, where our DFT code's match a calculation with all the electrons."}, "notes": ["Sites are numbered by element in the order of the structure's list, and are given only where an element's atoms differ by 0.05 e or more.", "A Bader charge is not an oxidation state: in a salt it's usually smaller, and in an alloy it also counts how the atoms share the space.", "Our own script averages the atoms' charges, and gives any maximum of the density on a bond between two like atoms of a non-metal or metalloid to those atoms.", "The remaining notes are on the crystal's structure and ground state.", "In a wide-gap oxide of Ti, V, Nb, Ta, Mo or W, the gap in r²SCAN is typically 0 to 15% below the measured edge of absorption, by our tests."], "structure": {"cell": {"a": 6.188, "b": 6.196, "c": 20.402, "alpha": 91.09, "beta": 97.44, "gamma": 119.54}, "sites": [["Ba", "1a", 0, 0, 0], ["Ba", "1a", 0.0391, 0.4949, 0.6838], ["Ba", "1a", 0.1097, 0.0774, 0.1837], ["Ba", "1a", 0.1797, 0.0384, 0.3732], ["Ba", "1a", 0.2681, 0.6294, 0.8735], ["Ba", "1a", 0.3885, 0.1807, 0.7159], ["Ba", "1a", 0.4752, 0.7615, 0.2161], ["Ba", "1a", 0.5282, 0.7223, 0.4058], ["Ba", "1a", 0.6174, 0.2939, 0.9053], ["Ba", "1a", 0.659, 0.8078, 0.5894], ["Ba", "1a", 0.7249, 0.3666, 0.0888], ["Ba", "1a", 0.9385, 0.4379, 0.5006], ["Nb", "1a", 0.2952, 0.1173, 0.5447], ["Nb", "1a", 0.3641, 0.6821, 0.0447], ["Nb", "1a", 0.7561, 0.3992, 0.2947], ["Nb", "1a", 0.8281, 0.8347, 0.7946], ["O", "1a", 0.0058, 0.5313, 0.3712], ["O", "1a", 0.0275, 0.4567, 0.9885], ["O", "1a", 0.1259, 0.8378, 0.6024], ["O", "1a", 0.1973, 0.9927, 0.8256], ["O", "1a", 0.1991, 0.7991, 0.1048], ["O", "1a", 0.2346, 0.3456, 0.6014], ["O", "1a", 0.3136, 0.4092, 0.1038], ["O", "1a", 0.3648, 0.8955, 0.4895], ["O", "1a", 0.4165, 0.9578, 0.9868], ["O", "1a", 0.4411, 0.4004, 0.2946], ["O", "1a", 0.4591, 0.6219, 0.7634], ["O", "1a", 0.4641, 0.387, 0.4854], ["O", "1a", 0.5226, 0.5571, 0.985], ["O", "1a", 0.5734, 0.0609, 0.3259], ["O", "1a", 0.6245, 0.2343, 0.6042], ["O", "1a", 0.7032, 0.9018, 0.0988], ["O", "1a", 0.7678, 0.9583, 0.8715], ["O", "1a", 0.8066, 0.2653, 0.2181], ["O", "1a", 0.8288, 0.5202, 0.7948], ["O", "1a", 0.8851, 0.738, 0.2636], ["O", "1a", 0.8872, 0.01, 0.7181], ["O", "1a", 0.9589, -0.0014, 0.4858]], "relaxed_in": "r²SCAN", "starting_structure": "a guess, made by putting other elements into another crystal's structure, and relaxing or resizing it with learned potentials"}, "values": {"mean_charges_e": {"Ba": 1.56, "Nb": 2.77, "O": -1.35}, "charges_of_unlike_sites_e": {"Nb1": 2.83, "Nb2": 2.83, "Nb3": 2.71, "Nb4": 2.71, "O1": -1.3, "O2": -1.37, "O3": -1.37, "O4": -1.36, "O5": -1.38, "O6": -1.37, "O7": -1.38, "O8": -1.35, "O9": -1.37, "O10": -1.34, "O11": -1.36, "O12": -1.37, "O13": -1.37, "O14": -1.37, "O15": -1.37, "O16": -1.36, "O17": -1.3, "O18": -1.3, "O19": -1.34, "O20": -1.37, "O21": -1.3, "O22": -1.38}, "mean_basin_volumes_Å3": {"Ba": 24.0, "Nb": 9.7, "O": 15.7}}, "ground_state": {"method": "r²SCAN", "program": "our DFT code", "energy_above_hull_meV_per_atom": 0, "magnetic_order": "none"}, "run_times": {"this_property": ["Our DFT code, r²SCAN single point with Bader charges (38 atoms, 60 k-points): 58 s on 16 vCPUs (AMD EPYC)."]}}